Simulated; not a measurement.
{"series": "Ordered monolayers: R = pentafluorophenyl; bare Cu(100); 3.16 molecules per nm²", "what_changes": "the head", "about": "These values are gathered from the members' own records, and the series may have further members that aren't given here. A pair of members is compared in the methods that have both. The methods disagree on it if two put it in opposite orders, each by more than any stated margin, and it's otherwise too close to tell if one is within that margin. Signs are counted likewise. A percentage is null where the mean size is within the margin. Agreement between methods doesn't show that they're right.", "quantities": [{"quantity": "the energy of the equation, per molecule, in eV", "methods_and_checks": ["Plane-wave PAW DFT in VASP 6.6.1, at 0 K with no vibrations. rev-vdW-DF2 relaxed the structures, and r²SCAN+rVV10, optB88-vdW and BEEF-vdW are single points on those. These calculations missed our marks against measured monolayers, as their changes of work function are off by 69 to 87%, mostly too negative, and their energies are unchecked. A second, harder search of 55 random layers found a packing over 0.1 eV lower for 3 of them, by up to 0.3 eV (16%). It moved their changes of work function, which depend strongly on the packing, by about 0.14 eV (12%) on average, and by up to 1.6 eV."], "members": [{"member": "R–COOH → RCOO* + ½ H₂", "rev-vdW-DF2": -1.37, "r²SCAN+rVV10": -1.74, "optB88-vdW": -1.68, "BEEF-vdW": -1.07}, {"member": "R–PO(OH)₂ → RPO₃H* + ½ H₂", "rev-vdW-DF2": -1.95, "r²SCAN+rVV10": -2.35, "optB88-vdW": -2.25, "BEEF-vdW": -1.52}, {"member": "R–SH → RS* + ½ H₂", "rev-vdW-DF2": -1.68, "r²SCAN+rVV10": -2.09, "optB88-vdW": -1.79, "BEEF-vdW": -1.35}], "agreement": {"margin": 0.1, "all methods": {"on_each_member's_sign": {"agree": 3, "disagree": 0}, "on_each_pair's_order": {"agree": 3, "disagree": 0}}, "r²SCAN+rVV10 against rev-vdW-DF2": {"on_each_member's_sign": {"agree": 3, "disagree": 0}, "on_each_pair's_order": {"agree": 3, "disagree": 0}, "mean_difference": -0.393, "mean_absolute_difference_as_percent_of_the_mean_size": 23.6, "mean_absolute_difference_in_changes_between_members_as_percent_of_their_mean_size": 6.9}, "optB88-vdW against rev-vdW-DF2": {"on_each_member's_sign": {"agree": 3, "disagree": 0}, "on_each_pair's_order": {"agree": 3, "disagree": 0}, "mean_difference": -0.24, "mean_absolute_difference_as_percent_of_the_mean_size": 14.4, "mean_absolute_difference_in_changes_between_members_as_percent_of_their_mean_size": 34.5}, "BEEF-vdW against rev-vdW-DF2": {"on_each_member's_sign": {"agree": 3, "disagree": 0}, "on_each_pair's_order": {"agree": 3, "disagree": 0}, "mean_difference": 0.353, "mean_absolute_difference_as_percent_of_the_mean_size": 21.2, "mean_absolute_difference_in_changes_between_members_as_percent_of_their_mean_size": 22.4}}}, {"quantity": "the change of work function, in eV", "methods_and_checks": ["Plane-wave PAW DFT in VASP 6.6.1, at 0 K with no vibrations. rev-vdW-DF2 relaxed the structures, and r²SCAN+rVV10, optB88-vdW and BEEF-vdW are single points on those. These calculations missed our marks against measured monolayers, as their changes of work function are off by 69 to 87%, mostly too negative, and their energies are unchecked. A second, harder search of 55 random layers found a packing over 0.1 eV lower for 3 of them, by up to 0.3 eV (16%). It moved their changes of work function, which depend strongly on the packing, by about 0.14 eV (12%) on average, and by up to 1.6 eV."], "members": [{"member": "R–COOH → RCOO* + ½ H₂", "rev-vdW-DF2": 0.13, "r²SCAN+rVV10": 0.08, "optB88-vdW": 0.17, "BEEF-vdW": 0.29}, {"member": "R–PO(OH)₂ → RPO₃H* + ½ H₂", "rev-vdW-DF2": -0.07, "r²SCAN+rVV10": -0.14, "optB88-vdW": -0.03, "BEEF-vdW": 0.13}, {"member": "R–SH → RS* + ½ H₂", "rev-vdW-DF2": 0.31, "r²SCAN+rVV10": 0.24, "optB88-vdW": 0.35, "BEEF-vdW": 0.51}], "agreement": {"margin": 0.3, "all methods": {"on_each_member's_sign": {"agree": 0, "disagree": 0, "too_close_to_tell": 3}, "on_each_pair's_order": {"agree": 1, "disagree": 0, "too_close_to_tell": 2}}, "r²SCAN+rVV10 against rev-vdW-DF2": {"on_each_member's_sign": {"agree": 0, "disagree": 0, "too_close_to_tell": 3}, "on_each_pair's_order": {"agree": 1, "disagree": 0, "too_close_to_tell": 2}, "mean_difference": -0.0633, "mean_absolute_difference_as_percent_of_the_mean_size": null, "mean_absolute_difference_in_changes_between_members_as_percent_of_their_mean_size": null}, "optB88-vdW against rev-vdW-DF2": {"on_each_member's_sign": {"agree": 1, "disagree": 0, "too_close_to_tell": 2}, "on_each_pair's_order": {"agree": 1, "disagree": 0, "too_close_to_tell": 2}, "mean_difference": 0.04, "mean_absolute_difference_as_percent_of_the_mean_size": null, "mean_absolute_difference_in_changes_between_members_as_percent_of_their_mean_size": null}, "BEEF-vdW against rev-vdW-DF2": {"on_each_member's_sign": {"agree": 1, "disagree": 0, "too_close_to_tell": 2}, "on_each_pair's_order": {"agree": 1, "disagree": 0, "too_close_to_tell": 2}, "mean_difference": 0.187, "mean_absolute_difference_as_percent_of_the_mean_size": null, "mean_absolute_difference_in_changes_between_members_as_percent_of_their_mean_size": null}}}]}